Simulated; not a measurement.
{"subject": "Diffusion of Mo's own atoms along the Σ13 (431)[-111] symmetric tilt boundary of Mo (bcc)", "series": ["Solutes and the host's own atoms diffusing along the Σ13 (431)[-111] symmetric tilt boundary of Mo (bcc), in which the moving element changes", "Diffusion of the host's own atoms along grain boundaries of Mo (bcc), in which the boundary changes", "Diffusion of the host's own atoms along the Σ13 (431)[-111] symmetric tilt boundary of metals, in which the host changes"], "method": "Plane-wave PAW r²SCAN, at a cutoff of 450 eV, with no spin–orbit coupling, zero-point energy, tunnelling or entropy. The periodic cell has 160 sites and one defect, 10.3 Å from its images. Its size is fixed, as are the atoms at its second boundary, 12.6 Å away. The perfect crystal's cell has 128 sites, and meshes that are about as dense. A learned potential proposed the defect's forms and the hops between them, some of several atoms at once, within about 4.5 Å of the boundary. An optimiser of ours then relaxed on r²SCAN's forces the forms that might be lowest, and the forms and saddles of the lowest routes, aiming at 0.03 eV/Å, on 4 k-points and with a Gaussian smearing of 0.25 eV. Those runs had no spin. Each relaxed hop was traced from end to end, in steps that move no atom by more than about 1 Å, so a short one may have no points but its ends and its top. No frequencies were calculated. Each energy is a single point on 24 k-points, with a search for lower electronic states, extrapolated from a smearing of 0.15 eV. There the program solves a few k-points and interpolates to the rest, and the search's trials take a coarser mesh. The other methods are such single points on r²SCAN's deciding structures, on 24 k-points, scaled to their own volume of Mo: PBEsol (300 eV, lengths × 0.9932) and RPBE (300 eV, lengths × 1.008). Lengths, charges and moments are r²SCAN's. A route is a chain of hops that carries the defect on without end, at least partly along the named direction, and its migration barrier is its highest point over that defect's lowest form. An activation energy adds the cost of forming that defect, with the host's atoms taken from or given to the perfect crystal.", "known_errors": "In random cases without a gap, a second search, twice as hard and on another potential, changed the easiest direction's value by 0.03 eV on average (2% of the mean value), and by over 0.1 eV in 4 of 32, and the other direction's by 0.02 eV on average (1% of the mean value), and by over 0.1 eV in 3 of 32. In tests, mostly of metals' grain boundaries, a new search in a cell of about twice the area changed the easiest direction's value by 0.15 eV on average (8% of the mean value), and by over 0.1 eV in 7 of 12, and the other direction's by 0.13 eV on average (6% of the mean value), and by over 0.1 eV in 3 of 11. One ordered boundary or interface at 0 K isn't a real one, which is more disordered and has many routes.", "lab_check": "This sort missed its lab check, of activation energies in metals. Differences between guests in one metal were off by 0.41 eV, or 148% of their measured size. Differences between metals' self-diffusion were off by 0.50 eV, or 54% of their measured size. Most guests' measurements are of the triple product, which includes segregation, and were compared with the route's top over the guest in the perfect crystal. The median of three of our higher-energy boundaries stood for a polycrystal. Each was taken in its easiest direction, though a real polycrystal needs the harder ones too.", "clean_boundary": {"method": "r²SCAN", "crystal": "bcc", "sigma": 13, "disorientation_deg": 27.8, "energy_J_m2": 1.931, "excess_volume_A": 0.25, "work_of_separation_J_m2": 4.53, "roomiest_hole_radius_A": 2.06, "roomiest_hole_radius_in_the_bulk_A": 1.76, "repeat_in_coincidence_cells": 1, "found_by": "A search of 2,399 trials on interatomic potentials, ranked by the learned PET-MAD, varied the grains' slide, the boundary's number of atoms and its repeat, at the crystal's composition. r²SCAN relaxed the lowest candidates, and this is the lowest of those that ended soundly, or the simplest that ties with it."}, "in_the_perfect_crystal": [{"defect": "the Mo vacancy", "searched": {"PET-MAD": {"starts": 5, "forms": 1, "paths": 2}, "r²SCAN": {"forms": 1, "paths": 1}}, "forms": [{"form": "A", "emptiest_Mo_site_before_it_was_emptied": {"neighbours_A": {"Mo": [2.73, 2.73, 2.73, 2.73, 2.73, 2.73, 2.73, 2.73, 3.15, 3.15, 3.15, 3.15, 3.15, 3.15]}, "next_atom_beyond_those_A": 4.46, "Voronoi_volume_A3": 15.6}, "nearest_atom_to_that_site_now_A": 2.71, "over_the_lowest_form_eV": {"r²SCAN": 0.0}}], "formation_energy_eV": {"r²SCAN": 3.06, "PBEsol": 2.98, "RPBE": 2.76}, "main_hops": [{"hop": 1, "between_forms": ["A", "A"], "atoms_that_move_A": [["Mo", 2.7]], "Mo_at_the_top": {"neighbours_A": {"Mo": [2.65, 2.65, 2.66, 2.68, 2.68, 2.69]}, "next_atom_beyond_those_A": 3.27, "Voronoi_volume_A3": 19.3, "Bader_charge_e": 0.13}, "top_over_its_two_ends_eV": {"r²SCAN": [1.35, 1.35]}, "top_over_the_lowest_form_eV": {"r²SCAN": 1.35}}], "lowest_route_in_any_direction": {"hops_in_a_repeat": 1, "repeat_A": 2.74, "highest_hop": 1, "migration_barrier_eV": {"r²SCAN": 1.35, "PBEsol": 1.24, "RPBE": 1.19}}}, {"defect": "the Mo interstitial", "searched": {"PET-MAD": {"starts": 39, "forms": 3, "paths": 282}, "r²SCAN": {"forms": 3, "paths": 6, "further_tops_looked_at": 29}}, "forms": [{"form": "A", "Mo_atom_farthest_off_a_site": {"neighbours_A": {"Mo": [2.22, 2.28, 2.49, 2.63, 2.63, 2.77, 2.78]}, "next_atom_beyond_those_A": 3.04, "Voronoi_volume_A3": 13.9, "from_the_nearest_Mo_site_A": 1.11, "Bader_charge_e": -0.23}, "host_atoms_well_off_their_sites": 2, "over_the_lowest_form_eV": {"r²SCAN": 0.0}}, {"form": "B", "Mo_atom_farthest_off_a_site": {"neighbours_A": {"Mo": [2.22, 2.28, 2.49, 2.63, 2.63, 2.77, 2.77]}, "next_atom_beyond_those_A": 3.03, "Voronoi_volume_A3": 13.9, "from_the_nearest_Mo_site_A": 1.11, "Bader_charge_e": -0.23}, "host_atoms_well_off_their_sites": 2, "over_the_lowest_form_eV": {"r²SCAN": 0.0}}], "formation_energy_eV": {"r²SCAN": 7.97, "PBEsol": 7.82, "RPBE": 7.41}, "main_hops": [{"hop": 1, "between_forms": ["A", "B"], "atoms_that_move_A": [["Mo", 0.72]], "Mo_at_the_top": {"neighbours_A": {"Mo": [2.25, 2.25, 2.54, 2.54, 2.7, 2.7, 2.85, 2.86]}, "next_atom_beyond_those_A": 3.25, "Voronoi_volume_A3": 13.9, "Bader_charge_e": -0.26}, "top_over_its_two_ends_eV": {"r²SCAN": [0.07, 0.07]}, "top_over_the_lowest_form_eV": {"r²SCAN": 0.07}}], "lowest_route_in_any_direction": {"hops_in_a_repeat": 2, "repeat_A": 5.46, "highest_hop": 1, "migration_barrier_eV": {"r²SCAN": 0.07, "PBEsol": 0.05, "RPBE": 0.06}}}], "at_the_boundary": [{"defect": "the Mo vacancy", "searched": {"PET-MAD": {"starts": 35, "forms": 8, "paths": 54}, "r²SCAN": {"forms": 8, "paths": 3, "further_tops_looked_at": 4}}, "forms": [{"form": "A", "emptiest_Mo_site_before_it_was_emptied": {"height_A": 0.62, "neighbours_A": {"Mo": [2.49, 2.53, 2.67, 2.68, 2.73, 2.73, 2.86, 2.99, 3.01, 3.09, 3.14, 3.23]}, "next_atom_beyond_those_A": 4.17, "Voronoi_volume_A3": 15.5}, "nearest_atom_to_that_site_now_A": 2.18, "over_the_lowest_form_eV": {"r²SCAN": 0.0}}, {"form": "B", "emptiest_Mo_site_before_it_was_emptied": {"height_A": 1.72, "neighbours_A": {"Mo": [2.49, 2.66, 2.69, 2.73, 2.73, 2.73, 2.87, 3.01, 3.09, 3.14, 3.17]}, "next_atom_beyond_those_A": 3.35, "Voronoi_volume_A3": 16.4}, "nearest_atom_to_that_site_now_A": 2.06, "over_the_lowest_form_eV": {"r²SCAN": 0.24}}, {"form": "C", "emptiest_Mo_site_before_it_was_emptied": {"height_A": 2.33, "neighbours_A": {"Mo": [2.53, 2.69, 2.69, 2.72, 2.73, 2.73, 2.78, 3.01, 3.09, 3.13, 3.14, 3.19, 3.28]}, "next_atom_beyond_those_A": 3.98, "Voronoi_volume_A3": 16.2}, "nearest_atom_to_that_site_now_A": 2.2, "over_the_lowest_form_eV": {"r²SCAN": 0.6}}, {"form": "D", "emptiest_Mo_site_before_it_was_emptied": {"height_A": 0.9, "neighbours_A": {"Mo": [2.67, 2.73, 2.73, 2.81, 2.83, 2.86, 2.87, 2.99, 3.2, 3.22, 3.23, 3.28, 3.35]}, "next_atom_beyond_those_A": 3.53, "Voronoi_volume_A3": 17.7}, "nearest_atom_to_that_site_now_A": 2.5, "over_the_lowest_form_eV": {"r²SCAN": 1.06}}, {"form": "E", "emptiest_Mo_site_before_it_was_emptied": {"height_A": 2.94, "neighbours_A": {"Mo": [2.65, 2.68, 2.69, 2.72, 2.73, 2.73, 2.78, 2.81, 3.01, 3.11, 3.13, 3.17, 3.19, 3.2]}, "next_atom_beyond_those_A": 4.38, "Voronoi_volume_A3": 15.5}, "nearest_atom_to_that_site_now_A": 2.56, "over_the_lowest_form_eV": {"r²SCAN": 1.08}}, {"form": "F", "emptiest_Mo_site_before_it_was_emptied": {"height_A": 4.16, "neighbours_A": {"Mo": [2.66, 2.69, 2.69, 2.73, 2.73, 2.74, 2.74, 2.76, 3.13, 3.14, 3.15, 3.16, 3.17, 3.17]}, "next_atom_beyond_those_A": 4.35, "Voronoi_volume_A3": 15.5}, "nearest_atom_to_that_site_now_A": 2.6, "over_the_lowest_form_eV": {"r²SCAN": 1.27}}, {"form": "G", "emptiest_Mo_site_before_it_was_emptied": {"height_A": 4.77, "neighbours_A": {"Mo": [2.72, 2.72, 2.72, 2.73, 2.73, 2.73, 2.73, 2.74, 3.12, 3.13, 3.15, 3.15, 3.15, 3.17]}, "next_atom_beyond_those_A": 4.27, "Voronoi_volume_A3": 15.6}, "nearest_atom_to_that_site_now_A": 2.66, "over_the_lowest_form_eV": {"r²SCAN": 1.39}}, {"form": "H", "emptiest_Mo_site_before_it_was_emptied": {"height_A": 3.46, "neighbours_A": {"Mo": [2.65, 2.73, 2.73, 2.73, 2.76, 2.77, 2.77, 2.83, 3.09, 3.13, 3.16, 3.16, 3.19, 3.22]}, "next_atom_beyond_those_A": 4.29, "Voronoi_volume_A3": 15.9}, "nearest_atom_to_that_site_now_A": 2.59, "over_the_lowest_form_eV": {"r²SCAN": 1.52}}], "formation_energy_eV": {"r²SCAN": 1.79, "PBEsol": 1.73, "RPBE": 1.64}, "main_hops": [{"hop": 1, "between_forms": ["A", "B"], "atoms_that_move_A": [["Mo", 1.76]], "Mo_at_the_top": {"height_A": 0.38, "neighbours_A": {"Mo": [2.69, 2.71, 2.72, 2.77]}, "next_atom_beyond_those_A": 3.08, "Voronoi_volume_A3": 20.1, "Bader_charge_e": 0.13}, "top_over_its_two_ends_eV": {"r²SCAN": [0.38, 0.14]}, "top_over_the_lowest_form_eV": {"r²SCAN": 0.38}}, {"hop": 2, "between_forms": ["C", "A"], "atoms_that_move_A": [["Mo", 1.94]], "Mo_at_the_top": {"height_A": 0.79, "neighbours_A": {"Mo": [2.56, 2.68, 2.69, 2.74, 2.83, 2.84, 2.91, 2.95, 2.98, 3.24]}, "next_atom_beyond_those_A": 3.43, "Voronoi_volume_A3": 18.5, "Bader_charge_e": -0.03}, "top": "Its higher end, as no barrier was found between the two.", "top_over_its_two_ends_eV": {"r²SCAN": [0.0, 0.6]}, "top_over_the_lowest_form_eV": {"r²SCAN": 0.6}}, {"hop": 3, "between_forms": ["C", "B"], "atoms_that_move_A": [["Mo", 2.46]], "Mo_at_the_top": {"height_A": 1.61, "neighbours_A": {"Mo": [2.55, 2.55, 2.68, 2.78, 2.86, 3.0, 3.01, 3.14, 3.16]}, "next_atom_beyond_those_A": 3.4, "Voronoi_volume_A3": 18.9, "Bader_charge_e": 0.08}, "top_over_its_two_ends_eV": {"r²SCAN": [0.33, 0.69]}, "top_over_the_lowest_form_eV": {"r²SCAN": 0.93}}], "lowest_route_along_[-111]": {"hops_in_a_repeat": 6, "repeat_A": {"[-111]": 0.91, "[2-57]": 9.28}, "highest_hop": 3, "migration_barrier_eV": {"r²SCAN": 0.93, "PBEsol": 0.9, "RPBE": 0.82}}, "lowest_route_along_[2-57]": {"hops_in_a_repeat": 6, "repeat_A": {"[-111]": 0.91, "[2-57]": 9.28}, "highest_hop": 3, "migration_barrier_eV": {"r²SCAN": 0.93, "PBEsol": 0.9, "RPBE": 0.82}}}, {"defect": "the Mo interstitial", "searched": {"PET-MAD": {"starts": 112, "forms": 4, "paths": 117}, "r²SCAN": {"forms": 3, "paths": 2, "further_tops_looked_at": 1}}, "forms": [{"form": "A", "Mo_atom_farthest_off_a_site": {"height_A": 0.49, "neighbours_A": {"Mo": [2.3, 2.43, 2.47, 2.65, 2.72, 2.74, 2.79, 2.81, 2.9, 3.05]}, "next_atom_beyond_those_A": 3.68, "Voronoi_volume_A3": 14.5, "from_the_nearest_Mo_site_A": 1.57, "Bader_charge_e": -0.2}, "host_atoms_well_off_their_sites": 1, "over_the_lowest_form_eV": {"r²SCAN": 0.0}}, {"form": "B", "Mo_atom_farthest_off_a_site": {"height_A": 1.01, "neighbours_A": {"Mo": [2.47, 2.56, 2.57, 2.58, 2.58, 2.78, 2.88, 2.9, 2.94]}, "next_atom_beyond_those_A": 3.17, "Voronoi_volume_A3": 15.3, "from_the_nearest_Mo_site_A": 1.43, "Bader_charge_e": -0.08}, "host_atoms_well_off_their_sites": 3, "over_the_lowest_form_eV": {"r²SCAN": 0.34}}, {"form": "C", "Mo_atom_farthest_off_a_site": {"height_A": 1.16, "neighbours_A": {"Mo": [2.52, 2.53, 2.54, 2.56, 2.72, 2.79, 2.89, 2.99, 3.1]}, "next_atom_beyond_those_A": 3.22, "Voronoi_volume_A3": 16.1, "from_the_nearest_Mo_site_A": 1.42, "Bader_charge_e": 0.02}, "host_atoms_well_off_their_sites": 4, "over_the_lowest_form_eV": {"r²SCAN": 1.99}}], "formation_energy_eV": {"r²SCAN": 2.23, "PBEsol": 2.17, "RPBE": 2.07}, "main_hops": [{"hop": 1, "between_forms": ["A", "B"], "atoms_that_move_A": [["Mo", 1.19], ["Mo", 1.04]], "Mo_at_the_top": {"height_A": 1.84, "neighbours_A": {"Mo": [2.4, 2.47, 2.61, 2.62, 2.65, 2.76, 2.91, 2.99, 3.05]}, "next_atom_beyond_those_A": 3.35, "Voronoi_volume_A3": 15.5, "Bader_charge_e": -0.11}, "top_over_its_two_ends_eV": {"r²SCAN": [0.49, 0.16]}, "top_over_the_lowest_form_eV": {"r²SCAN": 0.49}}, {"hop": 2, "between_forms": ["A", "B"], "atoms_that_move_A": [["Mo", 1.32], ["Mo", 1.13]], "Mo_at_the_top": {"height_A": 1.33, "neighbours_A": {"Mo": [2.45, 2.5, 2.51, 2.64, 2.81, 2.9, 2.94, 2.94, 3.0]}, "next_atom_beyond_those_A": 3.14, "Voronoi_volume_A3": 15.8, "Bader_charge_e": -0.09}, "top_over_its_two_ends_eV": {"r²SCAN": [0.54, 0.2]}, "top_over_the_lowest_form_eV": {"r²SCAN": 0.54}}], "lowest_route_along_[-111]": {"hops_in_a_repeat": 4, "repeat_A": {"[-111]": 0.91, "[2-57]": 9.28}, "highest_hop": 2, "migration_barrier_eV": {"r²SCAN": 0.54, "PBEsol": 0.47, "RPBE": 0.46}}, "lowest_route_along_[2-57]": {"hops_in_a_repeat": 4, "repeat_A": {"[-111]": 0.91, "[2-57]": 9.28}, "highest_hop": 2, "migration_barrier_eV": {"r²SCAN": 0.54, "PBEsol": 0.47, "RPBE": 0.46}}}], "result": {"in the perfect crystal": {"carried_in_r²SCAN_by": "the Mo vacancy", "activation_energy_eV": {"r²SCAN": 4.42, "PBEsol": 4.22, "RPBE": 3.95}}, "along [-111]": {"carried_in_r²SCAN_by": "the Mo vacancy", "activation_energy_eV": {"r²SCAN": 2.72, "PBEsol": 2.63, "RPBE": 2.46}}, "along [2-57]": {"carried_in_r²SCAN_by": "the Mo vacancy", "activation_energy_eV": {"r²SCAN": 2.72, "PBEsol": 2.63, "RPBE": 2.46}}, "easiest_direction_less_the_perfect_crystal_eV": {"r²SCAN": -1.7, "PBEsol": -1.59, "RPBE": -1.49}, "agreement": "The methods agree on the sign. In r²SCAN, PBEsol and RPBE the activation energy is lower along the boundary. They span 0.21 eV, or 12% of the largest.", "log10_rates": {"about": "The common logarithm of (kT/h) exp(−E/kT), per second, with that activation energy as E. The prefactor is assumed, and entropies and correlation are left out, so it may be off by a few powers of ten.", "at_100_C": {"easiest direction": {"r²SCAN": -23.8, "PBEsol": -22.6, "RPBE": -20.3, "spread": 3.5}, "perfect crystal": {"r²SCAN": -46.8, "PBEsol": -44.1, "RPBE": -40.5, "spread": 6.3}}, "at_400_C": {"easiest direction": {"r²SCAN": -7.2, "PBEsol": -6.5, "RPBE": -5.3, "spread": 1.9}, "perfect crystal": {"r²SCAN": -19.9, "PBEsol": -18.4, "RPBE": -16.4, "spread": 3.5}}}}, "structures": {"of": "the Mo vacancy, at the boundary, relaxed in r²SCAN", "cell_A": [[10.9146, 0.0, 0.0], [-4.5478, 9.2756, 0.0], [0.0, 0.0, 25.2111]], "boundary_at_z_A": 12.61, "symbols": "Mo Mo Mo Mo Mo Mo Mo Mo Mo Mo Mo Mo Mo Mo Mo Mo Mo Mo Mo Mo Mo Mo Mo Mo Mo Mo Mo Mo Mo Mo Mo Mo Mo Mo Mo Mo Mo Mo Mo Mo Mo Mo Mo Mo Mo Mo Mo Mo Mo Mo Mo Mo Mo Mo Mo Mo Mo Mo Mo Mo Mo Mo Mo Mo Mo Mo Mo Mo Mo Mo Mo Mo Mo Mo Mo Mo Mo Mo Mo Mo Mo Mo Mo Mo Mo Mo Mo Mo Mo Mo Mo Mo Mo Mo Mo Mo Mo Mo Mo Mo Mo Mo Mo Mo Mo Mo Mo Mo Mo Mo Mo Mo Mo Mo Mo Mo Mo Mo Mo Mo Mo Mo Mo Mo Mo Mo Mo Mo Mo Mo Mo Mo Mo Mo Mo Mo Mo Mo Mo Mo Mo Mo Mo Mo Mo Mo Mo Mo Mo Mo Mo Mo Mo Mo Mo Mo Mo Mo Mo", "lowest_form_A": [[1.45, 1.66, 0.62], [0.68, 4.21, 0.9], [2.59, 6.84, 1.72], [2.14, 2.2, 23.5], [1.14, 8.85, 24.31], [1.9, 6.3, 24.59], [4.18, 1.66, 0.62], [3.41, 4.21, 0.9], [5.32, 6.84, 1.72], [4.87, 2.2, 23.5], [3.86, 8.85, 24.31], [4.63, 6.3, 24.59], [6.9, 1.66, 0.62], [6.14, 4.21, 0.9], [8.05, 6.84, 1.72], [7.6, 2.2, 23.5], [6.59, 8.85, 24.31], [7.36, 6.3, 24.59], [9.63, 1.66, 0.62], [8.87, 4.21, 0.9], [10.78, 6.84, 1.72], [10.32, 2.2, 23.5], [9.32, 8.85, 24.31], [10.09, 6.3, 24.59], [1.55, 9.24, 2.34], [2.45, 2.51, 2.96], [1.59, 4.97, 3.47], [3.38, 7.47, 4.17], [1.55, 0.7, 4.8], [0.64, 3.2, 5.4], [2.47, 5.68, 6.0], [1.54, 8.19, 6.66], [2.47, 1.41, 7.26], [1.54, 3.9, 7.88], [0.64, 6.4, 8.48], [2.44, 8.91, 9.17], [0.66, 2.09, 9.7], [2.39, 4.56, 10.49], [1.46, 7.02, 10.93], [2.43, 0.44, 11.76], [2.21, 7.67, 13.22], [3.04, 5.15, 13.23], [1.19, 2.52, 14.05], [2.1, 0.09, 14.88], [1.22, 6.75, 15.5], [2.06, 4.3, 15.97], [0.29, 1.82, 16.7], [2.1, 8.58, 17.36], [3.0, 6.08, 17.95], [1.16, 3.59, 18.53], [2.08, 1.08, 19.22], [1.14, 7.86, 19.81], [2.06, 5.36, 20.41], [2.97, 2.85, 21.03], [1.17, 0.35, 21.74], [2.93, 7.16, 22.26], [1.12, 4.61, 22.87], [4.28, 9.24, 2.34], [5.18, 2.51, 2.96], [4.32, 4.97, 3.47], [6.11, 7.47, 4.17], [4.28, 0.7, 4.79], [3.36, 3.2, 5.4], [5.2, 5.68, 6.0], [4.27, 8.19, 6.65], [5.19, 1.41, 7.27], [4.25, 3.91, 7.89], [3.34, 6.39, 8.5], [5.16, 8.9, 9.15], [3.34, 2.11, 9.75], [5.16, 4.63, 10.35], [4.18, 7.03, 10.92], [5.17, 0.4, 11.69], [4.34, 2.94, 12.04], [4.95, 7.65, 13.22], [5.76, 5.11, 13.46], [3.83, 2.45, 14.36], [4.84, 0.04, 14.93], [3.95, 6.77, 15.52], [4.8, 4.33, 16.03], [2.99, 1.82, 16.73], [4.83, 8.59, 17.35], [5.74, 6.08, 17.95], [3.88, 3.59, 18.55], [4.81, 1.07, 19.22], [3.88, 7.86, 19.81], [4.79, 5.36, 20.42], [5.7, 2.85, 21.04], [3.9, 0.34, 21.74], [5.66, 7.16, 22.26], [3.85, 4.61, 22.87], [7.01, 9.24, 2.34], [7.9, 2.51, 2.95], [7.05, 4.97, 3.47], [8.84, 7.47, 4.17], [7.01, 0.7, 4.8], [6.08, 3.2, 5.4], [7.93, 5.69, 5.99], [7.0, 8.19, 6.66], [7.92, 1.4, 7.25], [6.99, 3.91, 7.86], [6.08, 6.4, 8.48], [7.89, 8.91, 9.16], [6.11, 2.11, 9.7], [7.92, 4.65, 10.3], [6.91, 7.05, 10.91], [7.9, 0.4, 11.69], [7.16, 2.94, 12.0], [7.67, 7.63, 13.22], [8.46, 5.09, 13.44], [6.54, 2.46, 14.32], [7.58, 0.06, 14.93], [6.68, 6.79, 15.53], [7.53, 4.32, 16.03], [5.73, 1.81, 16.76], [7.55, 8.59, 17.35], [8.48, 6.07, 17.95], [6.62, 3.59, 18.55], [7.55, 1.07, 19.23], [6.6, 7.86, 19.81], [7.52, 5.36, 20.42], [8.43, 2.85, 21.04], [6.63, 0.35, 21.74], [8.39, 7.16, 22.26], [6.58, 4.61, 22.87], [9.74, 9.24, 2.34], [10.63, 2.51, 2.95], [9.78, 4.97, 3.46], [11.57, 7.47, 4.17], [9.74, 0.7, 4.79], [8.82, 3.2, 5.4], [10.66, 5.68, 5.99], [9.73, 8.19, 6.66], [10.66, 1.4, 7.25], [9.72, 3.9, 7.84], [8.81, 6.41, 8.47], [10.62, 8.92, 9.18], [8.84, 2.09, 9.67], [10.64, 4.65, 10.28], [9.64, 7.08, 10.9], [10.66, 0.41, 11.69], [9.95, 2.95, 11.94], [10.39, 7.64, 13.21], [11.25, 5.06, 13.33], [9.31, 2.48, 14.28], [10.32, 0.09, 14.9], [9.41, 6.76, 15.5], [10.28, 4.29, 15.99], [8.46, 1.82, 16.73], [10.28, 8.58, 17.35], [11.2, 6.07, 17.94], [9.35, 3.58, 18.54], [10.28, 1.08, 19.22], [9.33, 7.86, 19.81], [10.25, 5.35, 20.41], [11.16, 2.85, 21.04], [9.36, 0.35, 21.74], [11.12, 7.16, 22.26], [9.31, 4.61, 22.87]], "top_of_the_easiest_route_A": [[1.45, 1.66, 0.62], [0.68, 4.21, 0.9], [2.59, 6.84, 1.72], [2.14, 2.2, 23.5], [1.14, 8.85, 24.31], [1.9, 6.3, 24.59], [4.18, 1.66, 0.62], [3.41, 4.21, 0.9], [5.32, 6.84, 1.72], [4.87, 2.2, 23.5], [3.86, 8.85, 24.31], [4.63, 6.3, 24.59], [6.9, 1.66, 0.62], [6.14, 4.21, 0.9], [8.05, 6.84, 1.72], [7.6, 2.2, 23.5], [6.59, 8.85, 24.31], [7.36, 6.3, 24.59], [9.63, 1.66, 0.62], [8.87, 4.21, 0.9], [10.78, 6.84, 1.72], [10.32, 2.2, 23.5], [9.32, 8.85, 24.31], [10.09, 6.3, 24.59], [1.56, 9.25, 2.34], [2.46, 2.52, 2.96], [1.61, 4.98, 3.47], [3.4, 7.48, 4.17], [1.59, 0.72, 4.79], [0.68, 3.22, 5.42], [2.51, 5.7, 5.99], [1.58, 8.21, 6.66], [2.53, 1.42, 7.27], [1.61, 3.94, 7.92], [0.68, 6.43, 8.45], [2.47, 8.92, 9.23], [0.72, 2.12, 9.68], [1.75, 6.11, 10.99], [2.54, 0.46, 11.74], [1.87, 3.36, 11.77], [2.17, 7.56, 13.05], [2.99, 5.05, 13.52], [1.09, 2.46, 14.14], [2.05, 0.04, 14.87], [1.17, 6.74, 15.5], [2.02, 4.28, 16.04], [0.22, 1.78, 16.72], [2.04, 8.56, 17.34], [2.96, 6.06, 17.95], [1.12, 3.56, 18.55], [2.05, 1.06, 19.22], [1.11, 7.85, 19.81], [2.04, 5.34, 20.42], [2.95, 2.84, 21.04], [1.15, 0.34, 21.74], [2.92, 7.16, 22.26], [1.11, 4.61, 22.87], [4.29, 9.25, 2.34], [5.19, 2.52, 2.96], [4.34, 4.98, 3.47], [6.13, 7.49, 4.17], [4.31, 0.71, 4.79], [3.39, 3.22, 5.4], [5.23, 5.7, 5.99], [4.3, 8.21, 6.66], [5.25, 1.42, 7.26], [4.3, 3.93, 7.87], [3.37, 6.45, 8.49], [5.22, 8.96, 9.16], [3.46, 2.09, 9.71], [5.15, 4.69, 10.28], [4.23, 7.11, 10.87], [5.33, 0.46, 11.84], [4.51, 2.96, 11.98], [4.9, 7.61, 13.2], [5.69, 5.06, 13.52], [3.76, 2.43, 14.28], [4.78, 0.01, 14.89], [3.87, 6.76, 15.5], [4.76, 4.29, 16.05], [2.94, 1.79, 16.72], [4.76, 8.56, 17.34], [5.69, 6.06, 17.96], [3.85, 3.56, 18.56], [4.78, 1.06, 19.22], [3.84, 7.85, 19.81], [4.76, 5.34, 20.42], [5.68, 2.84, 21.04], [3.88, 0.34, 21.74], [5.65, 7.16, 22.26], [3.84, 4.61, 22.87], [7.02, 9.25, 2.34], [7.92, 2.52, 2.95], [7.06, 4.98, 3.47], [8.87, 7.48, 4.17], [7.04, 0.71, 4.8], [6.12, 3.21, 5.4], [7.96, 5.71, 5.97], [7.03, 8.22, 6.65], [7.97, 1.41, 7.26], [7.04, 3.93, 7.85], [6.12, 6.43, 8.46], [7.93, 8.94, 9.16], [6.19, 2.12, 9.68], [7.94, 4.7, 10.26], [6.95, 7.09, 10.88], [8.04, 0.52, 11.77], [7.2, 3.03, 11.98], [7.65, 7.59, 13.2], [8.4, 5.04, 13.52], [6.5, 2.42, 14.3], [7.48, -0.01, 14.85], [6.62, 6.76, 15.53], [7.49, 4.28, 16.05], [5.68, 1.78, 16.73], [7.5, 8.57, 17.35], [8.43, 6.05, 17.96], [6.58, 3.56, 18.56], [7.51, 1.06, 19.22], [6.57, 7.85, 19.81], [7.49, 5.34, 20.42], [8.41, 2.84, 21.04], [6.61, 0.34, 21.74], [8.38, 7.16, 22.26], [6.57, 4.61, 22.87], [9.75, 9.25, 2.34], [10.65, 2.52, 2.95], [9.8, 4.97, 3.47], [11.59, 7.48, 4.17], [9.77, 0.72, 4.79], [8.85, 3.22, 5.39], [10.7, 5.71, 5.99], [9.76, 8.22, 6.66], [10.7, 1.42, 7.25], [9.76, 3.92, 7.82], [8.86, 6.44, 8.46], [10.71, 8.92, 9.2], [8.91, 2.13, 9.67], [10.67, 4.7, 10.26], [9.69, 7.11, 10.87], [10.78, 0.52, 11.78], [9.94, 3.02, 11.97], [10.36, 7.57, 13.19], [11.11, 5.05, 13.53], [9.24, 2.42, 14.28], [10.24, 0.03, 14.89], [9.34, 6.75, 15.54], [10.22, 4.27, 16.04], [8.4, 1.77, 16.73], [10.23, 8.56, 17.35], [11.15, 6.05, 17.96], [9.31, 3.56, 18.55], [10.24, 1.06, 19.22], [9.3, 7.85, 19.82], [10.22, 5.34, 20.42], [11.14, 2.84, 21.04], [9.34, 0.34, 21.74], [11.1, 7.16, 22.26], [9.3, 4.61, 22.87]]}, "run_times": ["search for forms and paths on the learned potential PET-MAD, 3 runs (129 to 161 atoms): 23 to 743 s each on 16 vCPUs (AMD EPYC, Intel Xeon).", "r²SCAN relaxations of forms, paths and saddles in the DFT code, 14 runs (159 to 161 atoms): 315 to 3,431 s each on 16 vCPUs (AMD EPYC, Intel Xeon).", "search for forms and paths on the learned potential PET-MAD, 23 runs (127 to 161 atoms): 1 to 1,625 s each on 8 vCPUs (AMD EPYC, Intel Xeon).", "r²SCAN single point, with a search for lower electronic states, in the DFT code, 17 runs (127 to 161 atoms): 33 to 46 s each on one H200.", "PBEsol stresses of the perfect crystal, for its lattice, in the DFT code (1 atoms): 5 s on 16 vCPUs (AMD EPYC).", "PBEsol single point, with a search for lower electronic states, in the DFT code, 8 runs (127 to 161 atoms): 20 to 32 s each on one H200.", "RPBE stresses of the perfect crystal, for its lattice, in the DFT code (1 atoms): 4 s on 16 vCPUs (AMD EPYC).", "RPBE single point, with a search for lower electronic states, in the DFT code, 7 runs (127 to 161 atoms): 15 to 21 s each on one H200.", "r²SCAN relaxations of forms, paths and saddles in the DFT code, 24 runs (127 to 129 atoms): 190 to 8,907 s each on 8 vCPUs (AMD EPYC, AMD EPYC 9755, Intel Xeon).", "r²SCAN single point, with a search for lower electronic states, in the DFT code, 4 runs (127 to 129 atoms): 32 to 34 s each on one H100.", "RPBE single point, with a search for lower electronic states, in the DFT code, 4 runs (127 to 129 atoms): 17 to 18 s each on one H100.", "r²SCAN relaxations of forms, paths and saddles in the DFT code, 2 runs (129 atoms): 15 to 31 s each on one H100.", "PBEsol single point, with a search for lower electronic states, in the DFT code, 3 runs (129 atoms): 21 s each on one H100.", "r²SCAN single point, with a search for lower electronic states, in the DFT code (128 atoms): 265 s on 16 vCPUs (AMD EPYC).", "PBEsol single point, with a search for lower electronic states, in the DFT code (128 atoms): 143 s on 16 vCPUs (AMD EPYC).", "RPBE single point, with a search for lower electronic states, in the DFT code (128 atoms): 108 s on 16 vCPUs (AMD EPYC)."]}